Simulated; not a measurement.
{"material": "Fd-3m ZnAl₂O₄(100) on I4/mmm Ba₂SnO₄(001)", "family": "junctions of semiconductors and insulators", "design": {"substrate": "Ba2SnO4", "film": "ZnAl2O4", "fit": 1}, "method": "One abrupt interface between two stoichiometric slabs in vacuum, at 0 K, with the film strained to the substrate. Indices are on the axes of each space group's standard setting. Each crystal was relaxed beforehand in r²SCAN+rVV10 in VASP. The learned potential PET-MAD ranked its faces and endings, and with D3 chose the arrangement, and but for magnetic metals and some other magnets set the film's thinning and inner displacements and each slab's far face, which DFT holds as they are. r²SCAN+rVV10 in our DFT code (PAW, 480 eV, dipole correction) relaxed up to 6 Å on each side of the interface, and the same atoms of each slab alone, for up to three pairs of endings. The values are those of the pair with the highest work of separation less the cost of its two cuts, which is the potential's less what the bare slabs gain in DFT. Band edges are those of the unstrained bulk crystals in HSE06, plus any spin–orbit shift from r²SCAN in VASP, lined up by the atoms' potentials in each slab's middle, and followed to the interface along any field there.", "check_against_measurements": {"summary": "The valence offsets were compared with published measurements on 103 pairs, whatever face was measured, and the conduction offsets on 40, many of them derived from measured gaps. They were 0.91 and 0.93 eV off (root mean square). Half of the valence offsets were within 0.38 eV, but 19 missed by over 1 eV, and the worst by 3.9 eV. Sorted afterwards, those with a face that is said to be made neutral by a partly filled plane, or with a warning of a field, did no better than predicting no change, and those with a gap of over 6 eV were about 1.2 eV off. The work and the dipole are unchecked. About a fifth of the library was added after this comparison: most of its magnets, ordered alloys and semimetals, every crystal of over 24 atoms, and those with Pr, Nd or a noble gas.", "properties": {"valence offset": {"bar": "missed, with a mean error in a change of 0.92 eV, against a bar of 0.35 and 1.76 for predicting no change", "least_change_taken_as_resolved": "0.95 eV"}, "conduction offset": {"bar": "missed, with a mean error in a change of 0.70 eV, against a bar of 0.35 and 1.42 for predicting no change", "least_change_taken_as_resolved": "0.95 eV"}}}, "known_limit": "Our DFT code often warns that a k-mesh, which is shifted off Γ, lacks the crystal's symmetry. For 107 bulk crystals with that warning, the HSE06 gaps were within 0.1 eV of VASP's. Its effect on the slabs is untested.", "warnings": ["Nothing tests how far the two crystals would react in time, or whether this interface could be grown. Other faces, endings or oxygen contents can give very different values."], "caution": "Some of these results are doubtful; see the notes after them.", "substrate": {"formula": "Ba2SnO4", "space_group": "I4/mmm", "lattice_lengths_A": [4.144, 4.144, 13.277], "face": "(001)", "cells_in_the_ending": 1, "outer_planes_before_relaxing": "BaO, SnO₂ at 2.1 Å", "on_the_relaxed_bare_face": "each element's outermost atom lies at a depth of 0.0 Å for O, 0.1 Å for Ba and 2.0 Å for Sn", "hse06_gap_eV": 4.42, "r2scan_rvv10_gap_without_spin_orbit_coupling_eV": 3.47, "spin_orbit_coupling_included": true, "bare_ionisation_energy_eV": 4.86, "bare_electron_affinity_eV": 0.44}, "film": {"formula": "ZnAl2O4", "space_group": "Fd-3m", "lattice_lengths_A": [8.061, 8.061, 8.061], "face": "(100)", "cells_in_the_ending": 1, "outer_planes_before_relaxing": "AlO₂, Zn at 1.1 Å, Al₂O₄ at 2.1 Å (the cut goes through a plane of Al₂O₄, and leaves it partly filled, with AlO₂)", "on_the_relaxed_bare_face": "each element's outermost atom lies at a depth of 0.0 Å for O, 0.5 Å for Al and 1.0 Å for Zn", "note": "The lattice lengths are the unstrained crystal's, and the bare levels the strained film's.", "hse06_gap_eV": 6.04, "r2scan_rvv10_gap_without_spin_orbit_coupling_eV": 4.76, "spin_orbit_coupling_included": true, "bare_ionisation_energy_eV": 10.04, "bare_electron_affinity_eV": 4.0}, "fit": "1 cell of ZnAl₂O₄(100) on 2 of Ba₂SnO₄(001), with [01-1] along [1-10], in 34.3 Å² and 105 atoms; the film is strained by +2.8% and +2.8% in the plane and −2.8% along its normal", "values": {"valence_offset_eV": -2.19, "conduction_offset_eV": -0.57, "work_of_separation_J_per_m2": 1.71, "shortest_distance_across_A": 1.76, "interface_dipole_eV": 2.99, "alignment": "staggered (type II), with the lower conduction edge in ZnAl₂O₄ and the higher valence edge in Ba₂SnO₄"}, "standard_errors": {}, "definitions": {"valence_offset_eV": "The film's valence edge less the substrate's.", "conduction_offset_eV": "The film's conduction edge less the substrate's.", "work_of_separation_J_per_m2": "The energy to part the interface into two relaxed slabs, with the film still strained.", "shortest_distance_across_A": "The shortest distance between an atom of the substrate and one of the film.", "interface_dipole_eV": "How far joining raises the film's levels against the substrate's, from where a common vacuum level puts them."}, "search": ["the learned potential PET-MAD, with D3's dispersion, relaxed 32 placings of 2 pairs of endings, and has a work of separation of 1.77 J/m² for this one", "Ba₂SnO₄ ends, before relaxing and in one cell of its face, in BaO, SnO₂ at 2.1 Å", "ZnAl₂O₄ ends, before relaxing and in one cell of its face, in AlO₂, Zn at 1.1 Å, Al₂O₄ at 2.1 Å (the cut goes through a plane of Al₂O₄, and leaves it partly filled, with AlO₂)"], "other_endings": ["in the same DFT with ZnAl₂O₄ ending in another arrangement of the same planes, which ranks 0.08 J/m² behind: valence offset −1.55 eV, conduction offset +0.07 eV, dipole +2.93 eV and work of separation 1.58 J/m², with a bare ionisation energy of 9.34 eV for ZnAl₂O₄ and Al–O nearest across (its joined cell's furthest atom, of Zn, moved 0.62 Å)"], "bonding": "shortest distance across 1.76 Å (Al–O, the film's atom first); contacts within 1.17 times their covalent radii and 0.7 Å of both atoms' shortest: Al–O 2.9 per nm² at 1.76 Å, O–Ba 11.6 per nm² at 2.76–2.82 Å, Zn–Ba 2.9 per nm² at 3.24 Å", "structure": {"cell_A": [[4.144, 4.144, 0.0], [-4.144, 4.144, 0.0], [0.0, 0.0, 50.4]], "symbols": "O Ba Sn O O Ba O O Ba Sn O O Ba O O Ba Sn O O Ba O O Ba Sn O O Ba O O Ba Sn O O Ba O O Ba Sn O O Ba O O O Al Zn O O Al Al O O Zn O O Al Al O O Zn O O Al Al O O Zn O O Al Al O O Zn O O Al Al O O Zn O O Al Al O O Zn O O Al Al O O Zn O O Al Al O O Zn Al O O", "substrate_atoms": 42, "positions_from_the_learned_potential_A": [[4.14, 4.15, 6.62], [-2.07, 6.22, 6.71], [4.14, 4.14, 8.66], [-2.07, 4.14, 8.66], [-0.0, 2.07, 8.66], [2.07, 2.07, 10.6], [-0.0, 0.0, 10.72], [2.07, 2.07, 13.22], [0.0, 0.0, 13.35], [2.07, 2.07, 15.29], [0.0, 2.07, 15.29], [-2.07, 4.14, 15.29], [4.14, 4.14, 17.24], [2.07, 2.07, 17.36], [-4.06, 4.06, 19.81], [-2.05, 6.19, 19.99], [-0.01, 0.02, 21.87], [-2.11, 4.14, 22.06], [-0.01, 2.04, 21.77], [-2.07, 6.21, 23.91], [-0.28, 0.28, 24.16], [-0.0, 4.15, 6.62], [-2.07, 2.07, 6.71], [-0.0, 4.14, 8.66], [2.07, 4.14, 8.66], [-0.0, 6.22, 8.66], [2.07, 6.22, 10.6], [-0.0, 4.15, 10.72], [-2.07, 2.07, 13.22], [0.0, 4.14, 13.35], [-2.07, 2.07, 15.29], [0.0, 6.22, 15.29], [2.07, 4.14, 15.29], [-0.0, 4.14, 17.24], [-2.07, 2.07, 17.36], [-0.08, 4.22, 19.89], [2.05, 6.23, 20.0], [0.02, 4.13, 21.95], [2.1, 4.15, 21.77], [0.0, 6.26, 22.06], [2.05, 6.23, 23.99], [0.2, 3.95, 23.91], [-0.16, 3.95, 43.6], [2.65, 2.66, 43.78], [1.41, 3.61, 43.24], [-1.08, 5.31, 42.8], [-0.3, 1.92, 41.52], [2.07, 4.41, 41.71], [-2.12, 2.19, 41.39], [4.03, 4.24, 41.42], [0.1, 6.47, 41.42], [-2.33, 4.11, 41.46], [0.85, 3.15, 40.53], [0.02, 8.24, 39.57], [-2.3, 2.32, 39.56], [-2.18, 4.27, 39.55], [-0.1, 6.31, 39.55], [-0.24, 4.38, 39.47], [-2.05, 6.2, 39.48], [-1.13, 1.14, 38.52], [-0.23, 6.18, 37.66], [-2.05, 4.39, 37.66], [1.97, 2.18, 37.58], [-0.11, 4.25, 37.58], [0.02, 2.32, 37.5], [1.84, 4.11, 37.5], [-3.21, 3.22, 36.6], [0.04, 4.13, 35.7], [1.83, 2.31, 35.7], [1.97, 4.25, 35.62], [-0.1, 2.18, 35.62], [3.9, 4.38, 35.54], [-2.03, 2.05, 35.54], [-1.14, 5.29, 34.64], [-0.23, 2.04, 33.74], [2.09, 4.39, 33.74], [-2.18, 2.18, 33.66], [-0.11, 0.11, 33.66], [0.02, 6.47, 33.58], [-2.3, 4.11, 33.58], [0.93, 3.22, 32.68], [-4.11, 4.13, 31.78], [1.83, 6.45, 31.78], [-2.18, 4.25, 31.7], [-0.1, 6.32, 31.7], [-0.25, 4.38, 31.62], [-2.03, 6.2, 31.62], [-1.14, 1.15, 30.78], [-0.23, 6.2, 29.79], [-2.05, 4.38, 29.79], [1.98, 2.17, 29.75], [-0.11, 4.26, 29.77], [0.05, 2.29, 29.74], [1.85, 4.1, 29.74], [-3.19, 3.19, 28.61], [0.07, 4.07, 27.89], [1.79, 2.36, 27.85], [1.97, 4.3, 27.92], [-0.15, 2.18, 27.92], [-0.3, 0.31, 27.46], [-1.96, 1.96, 27.8], [-1.09, 5.23, 26.82], [-3.89, 3.89, 25.74], [-0.09, 6.38, 25.78], [-2.23, 4.23, 25.79]], "relaxed_positions_A": [[4.14, 4.15, 6.62], [-2.07, 6.22, 6.71], [4.14, 4.14, 8.66], [-2.07, 4.14, 8.66], [-0.0, 2.07, 8.66], [2.07, 2.07, 10.6], [-0.0, 0.0, 10.72], [2.07, 2.07, 13.22], [0.0, 0.0, 13.35], [2.07, 2.07, 15.29], [0.0, 2.07, 15.29], [-2.07, 4.14, 15.29], [4.14, 4.14, 17.24], [2.07, 2.07, 17.36], [-4.06, 4.06, 19.82], [-2.05, 6.2, 19.98], [-0.02, 0.02, 21.88], [-2.12, 4.15, 22.06], [-0.01, 2.04, 21.8], [-2.06, 6.21, 23.9], [-0.28, 0.28, 24.17], [-0.0, 4.15, 6.62], [-2.07, 2.07, 6.71], [-0.0, 4.14, 8.66], [2.07, 4.14, 8.66], [-0.0, 6.22, 8.66], [2.07, 6.22, 10.6], [-0.0, 4.15, 10.72], [-2.07, 2.07, 13.22], [0.0, 4.14, 13.35], [-2.07, 2.07, 15.29], [0.0, 6.22, 15.29], [2.07, 4.14, 15.29], [0.0, 4.14, 17.24], [-2.07, 2.07, 17.36], [-0.08, 4.23, 19.91], [2.05, 6.24, 19.99], [0.01, 4.13, 21.96], [2.1, 4.16, 21.8], [-0.01, 6.26, 22.06], [2.05, 6.24, 23.96], [0.19, 3.96, 23.92], [-0.15, 3.95, 43.64], [2.65, 2.66, 43.82], [1.42, 3.61, 43.27], [-1.08, 5.3, 42.84], [-0.29, 1.91, 41.56], [2.07, 4.41, 41.75], [-2.12, 2.19, 41.42], [4.04, 4.23, 41.45], [0.1, 6.46, 41.46], [-2.33, 4.1, 41.5], [0.85, 3.14, 40.56], [0.02, 8.23, 39.61], [-2.3, 2.31, 39.6], [-2.17, 4.26, 39.59], [-0.1, 6.3, 39.58], [-0.23, 4.37, 39.5], [-2.04, 6.19, 39.51], [-1.13, 1.13, 38.56], [-0.23, 6.18, 37.7], [-2.05, 4.39, 37.7], [1.97, 2.17, 37.62], [-0.1, 4.24, 37.62], [0.03, 2.32, 37.54], [1.84, 4.1, 37.54], [-3.21, 3.21, 36.64], [0.04, 4.12, 35.74], [1.83, 2.3, 35.74], [1.97, 4.25, 35.66], [-0.1, 2.17, 35.66], [3.9, 4.37, 35.58], [-2.03, 2.05, 35.58], [-1.14, 5.28, 34.68], [-0.23, 2.03, 33.78], [2.1, 4.39, 33.78], [-2.17, 2.17, 33.7], [-0.1, 0.1, 33.7], [0.03, 6.46, 33.62], [-2.3, 4.1, 33.62], [0.93, 3.21, 32.72], [-4.1, 4.12, 31.82], [1.83, 6.45, 31.82], [-2.17, 4.25, 31.74], [-0.1, 6.32, 31.74], [-0.24, 4.37, 31.66], [-2.03, 6.19, 31.66], [-1.14, 1.14, 30.8], [-0.22, 6.19, 29.83], [-2.05, 4.37, 29.83], [1.99, 2.16, 29.77], [-0.11, 4.25, 29.8], [0.06, 2.29, 29.78], [1.85, 4.09, 29.78], [-3.2, 3.2, 28.6], [0.07, 4.07, 27.93], [1.79, 2.35, 27.89], [1.98, 4.29, 27.96], [-0.14, 2.17, 27.96], [-0.29, 0.3, 27.49], [-1.95, 1.95, 27.86], [-1.07, 5.21, 26.81], [-3.88, 3.88, 25.75], [-0.08, 6.37, 25.8], [-2.23, 4.22, 25.8]], "largest_force_eV_per_A": 0.065}, "notes_on_the_results": {"warnings": ["ZnAl₂O₄'s bare levels, and so the dipole, are those of its partly filled plane, and may be far from a real surface's. So may the line-up, where the crystals hardly bond."]}, "run_times": ["structure search with the learned potential PET-MAD and D3 (105 atoms): 189 s on 16 vCPUs (Intel Xeon).", "r²SCAN+rVV10 potentials and edges of a bulk crystal in our DFT code, 2 runs (7 to 14 atoms): 5 to 7 s each on 16 vCPUs (AMD EPYC).", "HSE06 band edges of a bulk crystal in our DFT code, 2 runs (7 to 14 atoms): 8 to 9 s each on 16 vCPUs (AMD EPYC, Intel Xeon).", "r²SCAN+rVV10 relaxation of a slab in our DFT code, 5 runs (42 to 105 atoms): 36 to 640 s each on 16 vCPUs (AMD EPYC, Intel Xeon).", "r²SCAN+rVV10 single point of a slab in our DFT code, 5 runs (42 to 105 atoms): 14 to 136 s each on 16 vCPUs (AMD EPYC, Intel Xeon)."]}